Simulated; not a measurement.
{"series": "Reactions with (CH3)3CNH2 in the gas: protolysis, by its H–(CH3)3CNH, at a precursor's acac", "what_changes": "the precursor, which may be a fragment of one or the product of its earlier exchanges, and may never have been made", "about": "These values are gathered from the members' own records, and the series may have further members that aren't given here. A pair of members is compared in the methods that have both. The methods disagree on it if two put it in opposite orders, each by more than any stated margin, and it's otherwise too close to tell if one is within that margin. Signs are counted likewise. A percentage is null where the mean size is within the margin. Agreement between methods doesn't show that they're right.", "quantities": [{"quantity": "the reaction's enthalpy at 298 K, in kJ/mol", "methods_and_checks": ["Single points in def2-TZVPD in PySCF, on ωB97X-D3(BJ) structures (or in a few cases ωB97X-V's) that the learned potential OrbMol-v2 proposed, with harmonic thermal terms. Each is one reaction of free molecules in the gas, which was listed by rule, and the pair may react faster in another way. Against measurements on small molecules, ωB97M-V missed three of our five marks. Its reaction enthalpies are off by 7 kJ/mol on average (8%) in 27 cases with no transition metal, which passed, and by 20 (24%) in 14 with one, which missed. Its 16 rates of abstraction are off threefold on average, which passed. Its 12 other rates are off twentyfold, and their changes between like cases by 106%, which missed. The worst are its only two of transition metals: Ti(NMe2)4 with NH3 is ten million times too slow, for no known reason, and Fe(CO)4 with H2, which changes spin, 20,000 times too fast. Its 20 activation energies are off by 7 kJ/mol (42%), which missed. In that order CCSD(T), which lacks that Ti case, is off by 6%, 16%, elevenfold, eightfold and 21%. Four more cases have no calculated rate. Nearly all the rates are of silanes and germanes, and none is of Mo, W, Ru, Rh or Ir, nor of an exchange between centres, a silylation, an addition to an oxo or a transfer of O."], "members": [{"member": "Co(acac)2 + (CH3)3CNH2 → Co((CH3)3CNH)(acac) + Hacac (acac is acetylacetonate, C5H7O2) (Co(acac)2 as a quartet) (Co((CH3)3CNH)(acac) as a quartet)", "ωB97M-V": 151.3, "PW6B95-D3(BJ)": 147.3, "PBE0-D3(BJ)": 141.6, "r²SCAN-D4": 137.1}, {"member": "Cu(acac)2 + (CH3)3CNH2 → Cu((CH3)3CNH)(acac) + Hacac (acac is acetylacetonate, C5H7O2)", "ωB97M-V": 96.0, "PW6B95-D3(BJ)": 92.8, "PBE0-D3(BJ)": 86.8, "r²SCAN-D4": 84.1}, {"member": "Ir(acac)(CO)2 + (CH3)3CNH2 → Ir((CH3)3CNH)(CO)2 + Hacac (acac is acetylacetonate, C5H7O2)", "ωB97M-V": 128.9, "PW6B95-D3(BJ)": 120.7, "PBE0-D3(BJ)": 114.0, "r²SCAN-D4": 116.0}, {"member": "Ir(acac)(cod) + (CH3)3CNH2 → Ir((CH3)3CNH)(cod) + Hacac (acac is acetylacetonate, C5H7O2) (cod is 1,5-cyclooctadiene, C8H12)", "ωB97M-V": 150.7, "PW6B95-D3(BJ)": 145.5, "PBE0-D3(BJ)": 138.6, "r²SCAN-D4": 145.4}, {"member": "MoO2(acac)2 + (CH3)3CNH2 → MoO2((CH3)3CNH)(acac) + Hacac (acac is acetylacetonate, C5H7O2)", "ωB97M-V": 60.3, "PW6B95-D3(BJ)": 56.3, "PBE0-D3(BJ)": 48.3, "r²SCAN-D4": 60.9}, {"member": "Ni(acac)2 + (CH3)3CNH2 → Ni((CH3)3CNH)(acac) + Hacac (acac is acetylacetonate, C5H7O2) (Ni(acac)2 as a triplet) (Ni((CH3)3CNH)(acac) as a triplet)", "note": "Its own record has doubts.", "ωB97M-V": 119.2, "PW6B95-D3(BJ)": 113.9, "PBE0-D3(BJ)": 108.9, "r²SCAN-D4": 102.3}, {"member": "Pt(acac)2 + (CH3)3CNH2 → Pt((CH3)3CNH)(acac) + Hacac (acac is acetylacetonate, C5H7O2)", "note": "Its own record has doubts.", "ωB97M-V": 150.4, "PW6B95-D3(BJ)": 141.2, "PBE0-D3(BJ)": 138.2, "r²SCAN-D4": 136.5}, {"member": "Rh(acac)(cod) + (CH3)3CNH2 → Rh((CH3)3CNH)(cod) + Hacac (acac is acetylacetonate, C5H7O2) (cod is 1,5-cyclooctadiene, C8H12)", "ωB97M-V": 156.1, "PW6B95-D3(BJ)": 150.4, "PBE0-D3(BJ)": 143.2, "r²SCAN-D4": 146.7}, {"member": "Ru(acac)2(CO)2 + (CH3)3CNH2 → Ru((CH3)3CNH)(acac)(CO)2 + Hacac (acac is acetylacetonate, C5H7O2)", "ωB97M-V": 136.6, "PW6B95-D3(BJ)": 120.6, "PBE0-D3(BJ)": 110.3, "r²SCAN-D4": 117.0}], "agreement": {"margin": 4.0, "all methods": {"on_each_member's_sign": {"agree": 9, "disagree": 0}, "on_each_pair's_order": {"agree": 29, "disagree": 0, "too_close_to_tell": 7}}, "PW6B95-D3(BJ) against ωB97M-V": {"on_each_member's_sign": {"agree": 9, "disagree": 0}, "on_each_pair's_order": {"agree": 31, "disagree": 0, "too_close_to_tell": 5}, "mean_difference": -6.76, "mean_absolute_difference_as_percent_of_the_mean_size": 5.3, "mean_absolute_difference_in_changes_between_members_as_percent_of_their_mean_size": 11.9}, "PBE0-D3(BJ) against ωB97M-V": {"on_each_member's_sign": {"agree": 9, "disagree": 0}, "on_each_pair's_order": {"agree": 30, "disagree": 0, "too_close_to_tell": 6}, "mean_difference": -13.3, "mean_absolute_difference_as_percent_of_the_mean_size": 10.4, "mean_absolute_difference_in_changes_between_members_as_percent_of_their_mean_size": 14.1}, "r²SCAN-D4 against ωB97M-V": {"on_each_member's_sign": {"agree": 9, "disagree": 0}, "on_each_pair's_order": {"agree": 31, "disagree": 0, "too_close_to_tell": 5}, "mean_difference": -11.5, "mean_absolute_difference_as_percent_of_the_mean_size": 9.1, "mean_absolute_difference_in_changes_between_members_as_percent_of_their_mean_size": 20.1}}}, {"quantity": "the enthalpy of the fastest path's highest saddle over the free reactants at 298 K, in kJ/mol", "methods_and_checks": ["Single points in def2-TZVPD in PySCF, on ωB97X-D3(BJ) structures (or in a few cases ωB97X-V's) that the learned potential OrbMol-v2 proposed, with harmonic thermal terms. Each is one reaction of free molecules in the gas, which was listed by rule, and the pair may react faster in another way. Against measurements on small molecules, ωB97M-V missed three of our five marks. Its reaction enthalpies are off by 7 kJ/mol on average (8%) in 27 cases with no transition metal, which passed, and by 20 (24%) in 14 with one, which missed. Its 16 rates of abstraction are off threefold on average, which passed. Its 12 other rates are off twentyfold, and their changes between like cases by 106%, which missed. The worst are its only two of transition metals: Ti(NMe2)4 with NH3 is ten million times too slow, for no known reason, and Fe(CO)4 with H2, which changes spin, 20,000 times too fast. Its 20 activation energies are off by 7 kJ/mol (42%), which missed. In that order CCSD(T), which lacks that Ti case, is off by 6%, 16%, elevenfold, eightfold and 21%. Four more cases have no calculated rate. Nearly all the rates are of silanes and germanes, and none is of Mo, W, Ru, Rh or Ir, nor of an exchange between centres, a silylation, an addition to an oxo or a transfer of O."], "members": [{"member": "MoO2(acac)2 + (CH3)3CNH2 → MoO2((CH3)3CNH)(acac) + Hacac (acac is acetylacetonate, C5H7O2)", "ωB97M-V": 12.3, "PW6B95-D3(BJ)": 16.0, "PBE0-D3(BJ)": 8.3, "r²SCAN-D4": 12.6}, {"member": "Pt(acac)2 + (CH3)3CNH2 → Pt((CH3)3CNH)(acac) + Hacac (acac is acetylacetonate, C5H7O2)", "note": "Its own record has doubts.", "ωB97M-V": 80.5, "PW6B95-D3(BJ)": 82.9, "PBE0-D3(BJ)": 77.9, "r²SCAN-D4": 74.5}], "agreement": {"margin": 4.0, "all methods": {"on_each_member's_sign": {"agree": 2, "disagree": 0}, "on_each_pair's_order": {"agree": 1, "disagree": 0}}, "PW6B95-D3(BJ) against ωB97M-V": {"on_each_member's_sign": {"agree": 2, "disagree": 0}, "on_each_pair's_order": {"agree": 1, "disagree": 0}, "mean_difference": 3.05, "mean_absolute_difference_as_percent_of_the_mean_size": 6.6, "mean_absolute_difference_in_changes_between_members_as_percent_of_their_mean_size": 1.9}, "PBE0-D3(BJ) against ωB97M-V": {"on_each_member's_sign": {"agree": 2, "disagree": 0}, "on_each_pair's_order": {"agree": 1, "disagree": 0}, "mean_difference": -3.3, "mean_absolute_difference_as_percent_of_the_mean_size": 7.1, "mean_absolute_difference_in_changes_between_members_as_percent_of_their_mean_size": 2.1}, "r²SCAN-D4 against ωB97M-V": {"on_each_member's_sign": {"agree": 2, "disagree": 0}, "on_each_pair's_order": {"agree": 1, "disagree": 0}, "mean_difference": -2.85, "mean_absolute_difference_as_percent_of_the_mean_size": 6.8, "mean_absolute_difference_in_changes_between_members_as_percent_of_their_mean_size": 9.2}}}]}